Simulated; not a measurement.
{"formula": "Sr5Ga2F16", "space_group": "Ccce", "property": "elastic stiffness", "method": {"name": "r²SCAN, from the stresses under small strains with the atoms relaxed, at 0 K", "program": "dft", "known_error": "In our tests of r²SCAN on semiconductors and insulators without moments, the bulk modulus was typically 6% from the measured one (167 crystals), and the shear modulus 4%, mostly too high (57)."}, "notes": ["The remaining notes are on the crystal's structure and ground state.", "The gap of a halide in r²SCAN is typically 25 to 35% too narrow, by our tests."], "caution": "Some of these results are doubtful; see the notes after them.", "values": {"bulk_modulus_GPa": null, "shear_modulus_GPa": null, "young_modulus_GPa": null, "poisson_ratio": null, "elastically_stable": null, "elastic_constants_GPa": null, "density_g_per_cm3": 4.33}, "structure": {"origin_choice": 2, "cell": {"a": 7.525, "b": 12.625, "c": 14.233}, "sites": [["Sr", "4a", 0, 0.25, 0.25], ["Sr", "8g", 0, 0.25, 0.5335], ["Sr", "8h", 0.25, 0, 0.118], ["Ga", "8h", 0.25, 0, 0.3678], ["F", "16i", 0.0428, 0.0871, 0.8694], ["F", "16i", 0.1405, 0.0816, 0.4625], ["F", "16i", 0.167, 0.0872, 0.2715], ["F", "16i", 0.1894, 0.198, 0.1011]], "relaxed_in": "r²SCAN", "starting_structure": "a guess, made by putting other elements into another crystal's structure, and relaxing or resizing it with learned potentials"}, "ground_state": {"method": "r²SCAN", "program": "dft", "energy_above_hull_meV_per_atom": 4, "magnetic_order": "none"}, "notes_on_the_results": {"notes": ["A strain of about 1% moves atoms by up to 0.42 Å, too far for the stresses to be taken as linear in it, so there are no reliable elastic constants. The crystal is very soft along that motion, or unstable. Atoms of the site F2, counting that element's sites in the structure's order, move furthest, one of them roughly along [210], under the strain ε₁ = −1%, ε₄ = −1.5% (x along a and y in the plane of a and b).", "A linear fit to the stresses all the same gives, in GPa, C₁₁ = 88.2, C₁₂ = 40.2, C₁₃ = 18.2, C₂₂ = 136, C₂₃ = 50.7, C₃₃ = 115, C₄₄ = 22.0, C₅₅ = 15.9, C₆₆ = 34.5 (atoms relaxed under strains of about 1%, x along a and y in the plane of a and b). Hill's mean of those gives a bulk modulus of 59.4 GPa and a shear modulus of 27.9 GPa. These numbers may be far off, and don't count as results."]}, "run_times": {"this_property": ["r²SCAN relaxation in a fixed cell for the elastic constants, 6 runs (46 atoms, 32 k-points): from 59 s (5 steps) to 3.2 min (8 steps) on 16 vCPUs (Intel Xeon), summing to 9.1 min."]}}